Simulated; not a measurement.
{"material": "amorphous Si₅₈Sr₃₁Y₁₁ oxide", "family": "silicate, aluminate and oxynitride glasses", "design": {"Al": 0, "Mg": 0, "Sr": 31, "La": 0, "Y": 11, "Sc": 0, "Ta": 0, "Ti": 0, "nitrogen": 0}, "nominal_atomic_percent": {"Si": 22.01, "Sr": 11.77, "Y": 4.17, "O": 62.05}, "method": "One small cell of this glass, which a learned potential quenched from the melt. r²SCAN in the DFT code relaxed the atoms without spin, in a cell whose volume the potential had set, and HSE06 was run on the result. A gap lies between a cell's highest filled and lowest empty levels at Γ, so tail and defect states count. The formation energy is from the elements' crystals and O₂ and N₂ molecules, with no correction. The quench is many orders of magnitude faster than any real melt's, and the glass has no hydrogen or pores, so a deposited film may be denser or lighter. This composition may crystallise or unmix when it is really melted.", "check_against_measurements": "None of these values has been checked against measurements.", "atoms_in_the_cell": {"O": 49, "Si": 18, "Sr": 10, "Y": 2}, "shows_crystalline_order": false, "formation_energy_ev_per_atom": -3.137, "r2scan_gap_ev": 4.499, "hse06_gap_ev": 5.557, "relaxation": {"converged": true, "steps": 7, "energy_change_ev": -0.126, "largest_force_left_ev_per_angstrom": 0.045}, "structure_from_the_learned_potential": {"cubic_cell_side_angstrom": 10.554, "positions_angstrom": {"O": [[2.6, 1.017, 7.961], [1.227, 8.608, 4.626], [5.616, 7.149, 5.814], [6.976, 0.706, 2.104], [9.642, 8.003, 3.088], [2.937, 1.447, 0.14], [1.216, 6.352, 2.406], [4.064, 9.836, 5.339], [10.234, 2.643, 8.286], [5.128, 1.597, 7.735], [6.099, 5.037, 7.254], [8.768, 4.278, 6.838], [6.867, 9.532, 4.211], [0.329, 3.779, 1.324], [5.423, 9.643, 0.819], [7.913, 1.414, 4.532], [1.079, 8.81, 1.591], [3.434, 5.988, 7.01], [0.478, 7.578, 7.61], [8.459, 8.342, 8.071], [7.187, 6.301, 1.312], [7.561, 0.642, 7.988], [4.531, 6.465, 3.045], [3.309, 3.532, 7.706], [1.001, 4.418, 6.764], [8.064, 9.75, 0.09], [3.676, 7.684, 0.38], [9.895, 2.348, 3.076], [7.124, 3.147, 8.616], [6.286, 4.543, 3.097], [10.228, 2.43, 5.558], [8.205, 3.824, 1.462], [3.02, 0.593, 3.229], [9.523, 1.652, 0.531], [1.973, 5.376, 9.141], [3.398, 1.837, 5.642], [4.627, 4.738, 5.124], [5.605, 4.176, 0.629], [1.072, 10.417, 9.76], [9.276, 8.373, 5.592], [3.58, 9.688, 9.327], [9.974, 7.072, 0.5], [5.785, 8.174, 9.236], [5.395, 1.243, 4.051], [10.094, 10.551, 4.102], [3.567, 4.006, 2.82], [8.074, 5.562, 9.021], [6.277, 1.225, 10.195], [10.363, 10.058, 7.286]], "Si": [[0.177, 7.492, 1.905], [6.802, 0.002, 0.625], [4.644, 8.726, 10.206], [6.81, 0.485, 3.742], [7.506, 4.562, 7.909], [6.816, 4.735, 1.505], [9.507, 1.498, 4.419], [9.543, 2.897, 1.533], [4.969, 5.79, 6.335], [10.187, 3.417, 6.892], [6.516, 1.67, 8.607], [9.788, 8.53, 7.194], [10.237, 8.894, 4.367], [2.379, 4.874, 7.659], [3.642, 2.043, 7.233], [4.712, 4.939, 3.514], [2.557, 0.458, 9.512], [3.92, 0.683, 4.567]], "Sr": [[10.254, 4.78, 9.811], [3.097, 8.4, 3.017], [4.662, 2.068, 1.656], [3.45, 5.328, 0.663], [1.038, 0.613, 1.706], [1.259, 4.283, 3.565], [1.442, 7.939, 9.805], [6.983, 7.237, 3.682], [2.195, 9.217, 6.706], [6.384, 9.221, 6.809]], "Y": [[7.844, 7.515, 10.048], [9.563, 0.63, 9.037]]}}, "structure_relaxed_by_dft": {"cubic_cell_side_angstrom": 10.554, "positions_angstrom": {"O": [[2.601, 1.021, 7.973], [1.192, 8.619, 4.622], [5.587, 7.135, 5.805], [6.993, 0.719, 2.115], [9.62, 8.007, 3.078], [2.948, 1.401, 0.147], [1.19, 6.359, 2.449], [4.002, 9.865, 5.27], [10.242, 2.636, 8.296], [5.127, 1.634, 7.797], [6.103, 5.014, 7.224], [8.782, 4.276, 6.833], [6.826, 9.544, 4.217], [0.351, 3.707, 1.35], [5.416, 9.686, 0.828], [7.872, 1.413, 4.564], [1.097, 8.803, 1.599], [3.439, 5.934, 7.006], [0.51, 7.664, 7.605], [8.504, 8.399, 8.129], [7.208, 6.284, 1.313], [7.54, 0.629, 7.989], [4.571, 6.454, 3.005], [3.284, 3.524, 7.785], [0.994, 4.395, 6.756], [8.053, 9.737, 0.098], [3.692, 7.716, 0.419], [9.864, 2.294, 3.085], [7.176, 3.15, 8.634], [6.313, 4.522, 3.086], [10.199, 2.389, 5.579], [8.247, 3.822, 1.433], [2.939, 0.756, 3.249], [9.519, 1.629, 0.517], [1.945, 5.383, 9.132], [3.438, 1.875, 5.682], [4.618, 4.728, 5.087], [5.657, 4.152, 0.604], [1.073, 10.392, 9.722], [9.249, 8.326, 5.606], [3.584, 9.676, 9.321], [9.988, 7.073, 0.502], [5.793, 8.177, 9.255], [5.363, 1.251, 4.011], [10.033, 10.519, 4.144], [3.609, 4.014, 2.755], [8.07, 5.574, 8.995], [6.304, 1.246, 10.212], [10.309, 10.111, 7.2]], "Si": [[0.175, 7.502, 1.911], [6.817, 0.015, 0.637], [4.656, 8.75, 10.224], [6.785, 0.492, 3.747], [7.508, 4.557, 7.896], [6.852, 4.717, 1.501], [9.469, 1.466, 4.437], [9.546, 2.854, 1.544], [4.966, 5.761, 6.306], [10.179, 3.394, 6.895], [6.535, 1.682, 8.627], [9.793, 8.559, 7.186], [10.199, 8.868, 4.381], [2.358, 4.861, 7.666], [3.652, 2.054, 7.274], [4.743, 4.93, 3.48], [2.56, 0.437, 9.511], [3.882, 0.738, 4.553]], "Sr": [[10.231, 4.766, 9.859], [3.093, 8.36, 3.077], [4.674, 2.067, 1.638], [3.588, 5.357, 0.589], [1.04, 0.61, 1.687], [1.305, 4.261, 3.533], [1.47, 7.925, 9.809], [6.996, 7.243, 3.661], [2.122, 9.351, 6.677], [6.426, 9.184, 6.817]], "Y": [[7.84, 7.512, 10.051], [9.548, 0.6, 9.01]]}}, "run_times": ["a learned potential's quench at 7 K/ps in LAMMPS, 4 melts to a run, 4 runs (398 to 403 atoms): 4,663 to 4,808 s each on 4 vCPUs (AMD EPYC).", "a learned potential's quench of 6 small cells in LAMMPS (79 atoms): 264 s on 4 vCPUs (AMD EPYC).", "r²SCAN relaxation, 6 runs (79 atoms): 22 to 67 s each on 16 vCPUs (AMD EPYC, Intel Xeon).", "r²SCAN single point, 6 runs (79 atoms): 6 to 10 s each on 16 vCPUs (AMD EPYC).", "HSE06 single point, 6 runs (79 atoms): 15 to 21 s each on 16 vCPUs (AMD EPYC)."]}